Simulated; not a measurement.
{"reaction": "Ir(acac)(cod) + Si2H6 → IrH(cod) + CH3C(O)CHC(CH3)OSiH2SiH3", "what": "Exchange of ligands in the gas: acac on Ir changes places with H on the Si of Si2H6.", "abbreviations": {"acac": "acetylacetonate, C5H7O2", "cod": "1,5-cyclooctadiene, C8H12"}, "about": "One reaction of two uncharged molecules in the gas. The first is a precursor for atomic layer or chemical vapour deposition, a fragment of one or the product of its earlier exchanges, and the other a co-reactant, etchant, by-product or radical that it may meet. Such reactions run where doses overlap, and are only analogues of those on a surface. The reaction was listed by rule, so the same pair may react faster in another way, and its molecules may never have been made. Each is taken as a monomer, though some, such as BH3 and many of Al's, dimerise. Formulas show which atoms are joined, and no multiple bonds.", "method": {"program": "PySCF 2.15.1, in Gaussian basis sets with density fitting. Elements beyond Kr have scalar-relativistic core potentials, and lighter ones no relativity.", "search": "The learned potential OrbMol-v2 searched each molecule's shapes, conformers and spins. It sought the path from random guesses with the bonds half made, and by drawing the free molecules together, and followed each saddle down on both sides. Isomers of one complex are taken to interconvert freely.", "structures": "The lowest few forms of each molecule and the lowest path's saddles were relaxed in ωB97X-D3(BJ), in def2-TZVP with def2-SVP on C and H. So were that path's intermediates, and the reactants' complex and the deepest one where the potential binds them by over 34 kJ/mol, in one whole spin. That functional also gave the harmonic vibrations (by finite differences), the dipoles, the Mayer bond orders and the Hirshfeld charges, whose free atoms are spherical, spin-restricted Hartree–Fock ones.", "energies": "Single points on those structures in def2-TZVPD, with no counterpoise correction. ωB97M-V is the main method, and each molecule has the spin that is lowest in it. Open shells are unrestricted, and so is a singlet saddle, pair's complex or molecule with a partly filled d shell, where ωB97X-D3(BJ) finds that lower. Those states were tested for stability only in that functional, from which the others start. The d⁰ molecules of Cr, Ru and Os were tested too, unless a doubt says otherwise, but are taken as open shells only where all four functionals prefer that by 8 kJ/mol or more, since exact exchange favours it. Other singlet molecules are restricted and untested. r²SCAN has no exact exchange, and usually puts barriers too low. Spin–orbit coupling is left out, but for the levels of free O, OH and halogen atoms, which are from separate first-order PBE0 runs in our DFT code.", "thermal_terms": "Ideal gases at 1 bar, of rigid rotors with unscaled harmonic vibrations, each in one conformer. The entropy of modes under about 100 cm⁻¹ is damped by Grimme's formula. All the methods share these terms.", "rates": "Transition-state theory from the free reactants over each saddle, with Eckart's tunnelling. That is in series with their meeting, as hard spheres 5 Å across, and with the products' parting, by detailed balance with such a meeting (or for a single product, with its falling apart at kT/h). They're forward rates, in the limit of high pressure, with any complex in a steady state. An error of 10 kJ/mol changes one eightfold at 300 °C. The shared entropies' error can be tenfold too, and isn't in the spread."}, "known_errors": ["Against measurements on small molecules, ωB97M-V missed three of our five marks. Its reaction enthalpies are off by 7 kJ/mol on average (8%) in 27 cases with no transition metal, which passed, and by 20 (24%) in 14 with one, which missed. Its 16 rates of abstraction are off threefold on average, which passed. Its 12 other rates are off twentyfold, and their changes between like cases by 106%, which missed. The worst are its only two of transition metals: Ti(NMe2)4 with NH3 is ten million times too slow, for no known reason, and Fe(CO)4 with H2, which changes spin, 20,000 times too fast. Its 20 activation energies are off by 7 kJ/mol (42%), which missed. In that order CCSD(T), which lacks that Ti case, is off by 6%, 16%, elevenfold, eightfold and 21%. Four more cases have no calculated rate. Nearly all the rates are of silanes and germanes, and none is of Mo, W, Ru, Rh or Ir, nor of an exchange between centres, a silylation, an addition to an oxo or a transfer of O.", "In 47 random cases with a rate, most of them small, a separate search from other random starts gave one over ten times higher in 1 (2%), by 300,000 times, and over ten times lower in 2.", "DFT refines only the potential's lowest saddle for a stage, unless that fails. "], "molecules": {"Ir(acac)(cod)": {"spin": "singlet", "reacting_bonds": ["Ir–O 2.06 Å, order 0.44; summed over that group's 2 donor atoms, 0.87"], "charges_e": ["Ir +0.20"], "dipole_D": 1.87, "symmetry_number": 2}, "Si2H6": {"spin": "singlet", "reacting_bonds": ["Si–H 1.49 Å, order 0.95"], "charges_e": ["Si +0.20"], "dipole_D": 0.0, "symmetry_number": 6}, "IrH(cod)": {"spin": "singlet", "reacting_bonds": ["Ir–H 1.64 Å, order 0.91"], "charges_e": ["Ir +0.16"], "dipole_D": 2.11, "symmetry_number": 1}, "CH3C(O)CHC(CH3)OSiH2SiH3": {"spin": "singlet", "reacting_bonds": ["Si–O 1.70 Å, order 0.93; summed over that group's 2 donor atoms, 1.09"], "charges_e": ["Si +0.28"], "dipole_D": 3.68, "symmetry_number": 1}}, "reaction_enthalpy_at_298_K_kJ_mol": {"ωB97M-V": 159.5, "PW6B95-D3(BJ)": 155.6, "PBE0-D3(BJ)": 161.8, "r²SCAN-D4": 170.2, "range": "14.6 kJ/mol, 9% of their mean size", "signs": "agree"}, "of_which_zero_point_kJ_mol": 0.3, "reaction_entropy_at_298_K_J_mol_K": 42.5, "ωB97M-V_reaction_free_energy_at_1_bar_kJ_mol": {"100 °C": 143.5, "200 °C": 139.0, "300 °C": 134.5, "400 °C": 130.0}, "paths": [{"whole_spin": "singlet", "tries": 206, "path": "The lowest that one search found. A lower one may exist.", "another_search": "Those tries were in two searches, and the other's path is 0.5 powers of ten slower at 300 °C in ωB97M-V.", "stages": [{"imaginary_mode_cm-1": "44i", "enthalpy_over_the_free_reactants_at_298_K_kJ_mol": {"ωB97M-V": 10.7, "PW6B95-D3(BJ)": 10.1, "PBE0-D3(BJ)": 8.6, "r²SCAN-D4": 11.9, "range": "3.3 kJ/mol, 32% of their mean size", "signs": "agree"}, "of_which_zero_point_kJ_mol": 6.0, "entropy_at_298_K_J_mol_K": -176.9, "parting": ["Ir–O 2.07 Å, order 0.42; summed over that group's 2 donor atoms, 0.73", "Si–H 1.52 Å, order 0.78"], "forming": ["Ir–H 1.97 Å, order 0.17", "Si–O 2.92 Å, order 0.00"], "other_bonds_between_the_two": ["Ir–Si 3.07 Å, order 0.14"], "charge_on_the_first_reactants_atoms_e": 0.04, "structure_Å": "Ir 0.00 0.00 0.00; C -4.06 -0.40 1.49; H -4.25 0.65 1.79; H -4.99 -0.83 1.08; H -3.76 -0.95 2.39; C -2.92 -0.41 0.50; O -1.83 0.05 0.96; C -3.15 -0.91 -0.80; H -4.15 -1.30 -1.00; C -2.25 -0.89 -1.88; C -2.71 -1.39 -3.22; H -2.90 -0.53 -3.88; H -1.92 -2.00 -3.68; H -3.64 -1.98 -3.15; O -1.05 -0.46 -1.84; C 0.59 -1.27 1.50; H -0.30 -1.66 2.03; C 0.97 0.08 1.83; H 0.35 0.58 2.59; C 2.42 0.55 1.77; H 2.60 1.30 2.56; H 3.10 -0.28 2.00; C 2.75 1.16 0.40; H 3.82 1.06 0.16; H 2.54 2.24 0.43; C 1.90 0.57 -0.72; H 1.80 1.22 -1.59; C 1.70 -0.81 -0.93; H 1.40 -1.11 -1.95; C 2.42 -1.88 -0.11; H 3.38 -1.49 0.24; H 2.67 -2.73 -0.77; C 1.55 -2.36 1.06; H 0.95 -3.22 0.74; H 2.17 -2.71 1.91; Si -0.38 1.90 -3.61; H 0.77 0.97 -3.60; H 0.06 3.15 -4.29; H -1.48 1.32 -4.43; Si -1.17 2.43 -1.48; H -2.55 1.96 -1.27; H -1.16 3.91 -1.29; H -0.29 1.92 -0.35"}, {"saddle_between": "an intermediate that of the reacting bonds has only the old Ir–O and the new Ir–H and the products' complex, by descents in DFT", "imaginary_mode_cm-1": "129i", "enthalpy_over_the_free_reactants_at_298_K_kJ_mol": {"ωB97M-V": 68.4, "PW6B95-D3(BJ)": 69.7, "PBE0-D3(BJ)": 70.6, "r²SCAN-D4": 71.3, "range": "2.9 kJ/mol, 4% of their mean size", "signs": "agree"}, "of_which_zero_point_kJ_mol": 8.7, "entropy_at_298_K_J_mol_K": -188.5, "parting": ["Ir–O 2.18 Å, order 0.18; summed over that group's 2 donor atoms, 0.41", "Si–H 2.78 Å, order 0.00"], "forming": ["Ir–H 1.62 Å, order 0.89", "Si–O 1.84 Å, order 0.65"], "other_bonds_between_the_two": ["Ir–Si 2.52 Å, order 0.59"], "charge_on_the_first_reactants_atoms_e": 0.16, "structure_Å": "Ir 0.00 0.00 0.00; C -4.35 -0.82 -0.51; H -4.59 0.00 0.19; H -5.04 -0.78 -1.35; H -4.47 -1.76 0.04; C -2.93 -0.68 -0.98; O -1.99 -0.87 -0.05; C -2.63 -0.42 -2.28; H -3.48 -0.36 -2.97; C -1.31 -0.27 -2.88; C -1.27 -0.20 -4.39; H -0.23 -0.09 -4.73; H -1.72 -1.11 -4.82; H -1.87 0.66 -4.73; O -0.25 -0.19 -2.26; C 1.14 0.83 1.53; H 0.74 1.78 1.88; C 1.85 0.85 0.27; H 1.92 1.83 -0.23; C 3.02 -0.09 -0.02; H 3.75 0.42 -0.66; H 3.55 -0.33 0.91; C 2.56 -1.38 -0.74; H 3.29 -2.19 -0.59; H 2.51 -1.19 -1.82; C 1.18 -1.85 -0.31; H 0.63 -2.44 -1.06; C 0.70 -1.88 1.00; H -0.19 -2.49 1.18; C 1.56 -1.59 2.22; H 2.59 -1.91 2.01; H 1.21 -2.22 3.05; C 1.54 -0.11 2.65; H 0.83 0.02 3.48; H 2.53 0.19 3.05; Si -2.48 2.06 1.65; H -3.09 2.37 0.33; H -1.33 2.98 1.87; H -3.51 2.37 2.69; Si -1.89 -0.18 1.65; H -1.08 -0.63 2.81; H -0.65 1.47 -0.20; H -3.17 -0.89 2.03"}], "lowest_complexes_found": [{"what": "the products' complex", "enthalpy_over_the_free_reactants_at_298_K_kJ_mol": {"ωB97M-V": -107.1, "PW6B95-D3(BJ)": -86.0, "PBE0-D3(BJ)": -94.6, "r²SCAN-D4": -85.8, "range": "21.3 kJ/mol, 23% of their mean size", "signs": "agree"}, "entropy_at_298_K_J_mol_K": -190.1, "parting": ["Ir–O 2.09 Å, order 0.38", "Si–H 2.59 Å, order 0.07"], "forming": ["Ir–H 1.64 Å, order 0.74", "Si–O 1.73 Å, order 0.83"], "other_bonds_between_the_two": ["Ir–Si 2.32 Å, order 0.86", "Ir–Si 2.41 Å, order 0.72", "C–Si 2.84 Å, order 0.14"], "charge_on_the_first_reactants_atoms_e": 0.14}, {"what": "an intermediate that of the reacting bonds has only the old Ir–O and the new Ir–H", "enthalpy_over_the_free_reactants_at_298_K_kJ_mol": {"ωB97M-V": -57.9, "PW6B95-D3(BJ)": -46.1, "PBE0-D3(BJ)": -53.5, "r²SCAN-D4": -57.3, "range": "11.8 kJ/mol, 22% of their mean size", "signs": "agree"}, "entropy_at_298_K_J_mol_K": -167.2, "parting": ["Ir–O 2.07 Å, order 0.44; summed over that group's 2 donor atoms, 0.77", "Si–H 2.57 Å, order 0.07"], "forming": ["Ir–H 1.57 Å, order 0.85", "Si–O 3.15 Å, order 0.00"], "other_bonds_between_the_two": ["Ir–Si 2.34 Å, order 0.89"], "charge_on_the_first_reactants_atoms_e": 0.21}]}], "rates": {"°C": [100, 200, 300, 400], "log10_rate_constant_cm3_per_molecule_and_s": {"ωB97M-V": [-29.7, -25.0, -22.4, -21.2], "PW6B95-D3(BJ)": [-29.2, -24.6, -22.4, -21.3], "PBE0-D3(BJ)": [-30.1, -25.2, -22.6, -21.4], "r²SCAN-D4": [-31.3, -26.2, -23.0, -21.5], "range": [2.1, 1.6, 0.6, 0.3]}, "ωB97M-V_log10_chance_per_collision": [-20.2, -15.5, -13.0, -11.8], "ωB97M-V_limited_at_300_°C_by": "a saddle", "ωB97M-V_tunnelling_factor_at_the_highest_saddle": [1.0, 1.0, 1.0, 1.0]}, "run_times": ["search over shapes, conformers and spins, with the learned potential OrbMol-v2 (35 atoms): 185 s on 16 vCPUs (AMD EPYC).", "ωB97X-D3(BJ) relaxations and vibrations, and single points in four functionals, in PySCF (35 atoms): 6,619 s on 16 vCPUs (AMD EPYC).", "search over shapes, conformers and spins, with the learned potential OrbMol-v2, 3 runs (8 to 22 atoms): 16 to 72 s each on 4 vCPUs (AMD EPYC, Intel Xeon).", "ωB97X-D3(BJ) relaxations and vibrations, and single points in four functionals, in PySCF (8 atoms): 60 s on 4 vCPUs (AMD EPYC).", "ωB97X-D3(BJ) relaxations and vibrations, and single points in four functionals, in PySCF, 2 runs (21 to 22 atoms): 1,073 to 1,686 s each on 8 vCPUs (AMD EPYC).", "search for a reaction's path, with the learned potential OrbMol-v2 (43 atoms): 2,762 s on 16 vCPUs (Intel Xeon).", "ωB97X-D3(BJ) saddle search and vibrations, and single points in four functionals, in PySCF, 4 runs (43 atoms): 9,283 to 22,702 s each on 32 vCPUs (AMD EPYC).", "ωB97X-D3(BJ) relaxation of a complex, its vibrations, and single points in four functionals, in PySCF, 3 runs (43 atoms): 11,070 to 13,320 s each on 32 vCPUs (AMD EPYC, Intel Xeon).", "search for a reaction's path, with the learned potential OrbMol-v2 (43 atoms): 1,155 s on 32 vCPUs (Intel Xeon)."]}